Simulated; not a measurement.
{"film": "amorphous In–Ga–Zn oxide (In:Ga:Zn = 1:3:6)", "defect": "one added F", "series": "Added F atoms in amorphous In–Ga–Zn oxide (In:Ga:Zn = 1:3:6), from site to site", "method": "Plane-wave PAW DFT in our DFT code, at the one k-point (¼, ¼, ¼) and at the film's own fixed lattice. r²SCAN found the structures, with the middle of a smooth cutoff at 330 eV in the searches and then at 540 eV. HSE06, DD-PBE0 and HISS are single points at those structures, at 510 eV. DD-PBE0 has 1/ε∞ = 0.288 of exact exchange, by the film's calculated ε∞, and HISS is a double range-separated hybrid. An even number of electrons was relaxed without spin, and then tested for a lower magnetic state in r²SCAN, but not in the hybrids. \"HSE06, relaxed\" is no single point, but has each structure converged again in HSE06. At each charge DFT relaxed starting structures about the site. Where a first round of those gave a form of the wanted sort, with an even number of electrons, a learned potential proposed more. The lowest form of that sort was taken, which needn't be the lowest in the cell. Where hops were searched, it then settled, step by step, into any lower minimum that it reaches with its charge kept, either over less than 0.2 eV or, if that minimum is no hop away, by a way no higher than its lowest hop. The film wasn't annealed about it. Only the ion F⁻ was searched, between the film's atoms or in the place of an O that it pushes out. The first starts lay within about 3.5 Å of the chosen O, and were followed wherever they relaxed to. A hop moves the defect by over 1.5 Å, or changes which anions are bonded to each other. It keeps its charge all the way, and in r²SCAN has a barrier back of at least 0.15 eV. Ways on which the charge leaves for a band weren't aimed at, and don't count. A move of under 2.5 Å counts only if the ion both loses a metal and gains one. Changing places with an O was hardly searched. A hop may only cross the void that it's in, and leaving that can take several times as much, so the lowest doesn't show how mobile it is. A hop's barrier is r²SCAN's highest saddle over the start, with no zero-point energy or correction for images. Where it has several, those within 0.1 eV of that one were tested too, and some lower ones, as where its prefactor is large. Its rate adds the waiting time over any of them that lengthens the wait by a quarter or more in some method. An untested one may still be the slowest. A rate is along that one way, and counts no time in any minimum but the start. A hop's end may fall further. A single hop may be undone, so these aren't the activation energies of diffusion. Climbing-image nudged elastic bands (NEBs) ran towards the likeliest neighbouring minima. A saddle was sought at each hump, and any that converged was relaxed down both sides, until saddles, or NEBs with no hump, joined the two ends, or a few rounds had run. The lowest hops found are given, with each sort of end in turn. Rates are from harmonic transition-state theory with quantum modes and no thermal expansion, times Skodje and Truhlar's tunnelling factor for a parabolic barrier. A prefactor is one saddle's rate divided by exp(−barrier/kT), so it includes the zero-point energy, which the barrier leaves out. Every method's rate has r²SCAN's prefactor, in which any other mode within 15 cm⁻¹ of zero counts as 15. The modes are the whole cell's, at the lower cutoff. Structures and charges are r²SCAN's. A way that was still unjoined after a few rounds of NEBs was dropped, unless those put it under every joined hop, in which case more were run. In, Ga and Zn count as bonded to O, F or N within 2.65, 2.35 and 2.5 Å, and to Cl within 0.35 more. Two anions are bonded within 2.1 Å, or 2.3 with Cl. A metal's count of O leaves out an added O₂. Its bond to O is broken or made if it passes that length by 0.15 Å on both sides.", "film's_making": "The film is modelled by 8 cubic, periodic and stoichiometric cells of 154 atoms, with no surface and no hydrogen of their own. A learned potential cooled each from a melt, at 10 K/ps from 1,900 to 700 K, at no pressure. r²SCAN relaxed the cells to zero pressure, though a cube keeps a shear stress of about 1 GPa, and aged them: it put a vacancy (neutral, and +2) or a proton at each O, or a hydride beside each metal atom, relaxed, undid that and relaxed again, and kept any form that was over 0.04 eV lower with no O–O or metal–metal bond. A wider search can still find lower ones. A sputtered or ALD film isn't made so, and its structure may differ.", "known_errors": "At 14 sites of seven such defects in two compositions, r²SCAN's search was repeated with about twice the starts and paths. Two, of F and Cl in an O's place, found lower starts and hadn't ended. Of the others' 14 lowest barriers, eight stayed within 0.05 eV, and six fell, by 3 to 23%, so a lower hop is often missed. Converged again in cells four times as large, in r²SCAN at the lower cutoff, 13 barriers moved by 0.06 eV (root mean square; 4% of their mean), and one of them by about 20%. Another, which moves 26 atoms, didn't converge there. At the same structures, 94 r²SCAN barriers, none of them O₂'s, differed in VASP by 0.05 eV (root mean square; 4% of their mean), and the oxide ion's by 9%. Against the RPA at the same structures, 131 barriers of F, Cl, N₂ and the oxide ion differed by 8% in r²SCAN, 4% in HSE06, 5% in DD-PBE0 and 14% in HISS (root mean squares, over their mean of 1.3 eV). These defects' prefactors weren't tested, and nor was the harmonic approximation.", "lab_check": "We know of no measured barrier or rate that is surely this defect's, so these values are unchecked.", "cell": {"atoms": "In7 Ga21 Zn42 O84", "side_Å": 12.48, "film's_density_g/cm³": 5.44}, "site": "cell 8, site 103, an O that was chosen at random, apart from its cell's others", "charges": [{"charge": "−1", "start": {"it_is": "a fluoride ion", "its_anions": [{"atom": "F", "its_metals_(and_how_many_O_each_has)": "Zn at 2.06 Å (4 O), Zn at 2.10 Å (4 O), Zn at 2.23 Å (4 O)", "Bader_charge_e": -0.81}]}, "search": "21 relaxations at neighbouring places, 26 NEBs and 22 saddles, some of which may be the same", "hops": [{"hop": "F moves to another place", "its_move_Å": 2.9, "its_metals": {"kept": "none", "lost": "Zn3", "gained": "Zn3"}, "saddles_on_the_way": 1, "film's_change": {"furthest_move": "F by 2.90 Å", "move_over_0.5_Å": "1 F and 1 O"}, "saddle": {"its_unstable_mode_moves_most": "F", "its_anions": [{"atom": "F", "its_metals_(and_how_many_O_each_has)": "Zn at 2.01 Å (4 O), Zn at 2.11 Å (4 O)", "Bader_charge_e": -0.81}], "atoms_within_3.5_Å_of_the_moving_F_xyz": "F 0.00 0.00 0.00; Zn -0.67 1.66 0.91; Zn 0.72 -0.91 -1.76; O -0.10 -2.46 -0.61; O 2.34 0.16 -1.45; Zn 1.26 -2.33 0.87; O 1.11 2.54 0.30; O -2.52 0.88 0.82; Zn 0.23 -0.46 2.90; O -0.10 1.34 2.80; Zn 1.95 2.00 -1.39; Ga -1.96 -2.46 -0.86; Zn 3.35 0.03 0.22; Zn -2.81 -0.67 1.84", "imaginary_wavenumber_cm⁻¹": 92}, "end": {"it_is": "a fluoride ion", "its_anions": [{"atom": "F", "its_metals_(and_how_many_O_each_has)": "Zn at 2.08 Å (4 O), Zn at 2.10 Å (3 O), Zn at 2.18 Å (4 O)", "Bader_charge_e": -0.81}]}, "end_over_the_start_eV": {"r²SCAN": 0.64, "HSE06": 0.68, "DD-PBE0": 0.7, "HISS": 0.79, "HSE06, relaxed": 0.68}, "barrier_eV": {"r²SCAN": 0.99, "HSE06": 1.06, "DD-PBE0": 1.11, "HISS": 1.34, "HSE06, relaxed": 1.07}, "barrier's_range_across_methods": {"eV": 0.35, "percent_of_their_mean": 31}, "zero-point_change_eV": -0.08, "rates": {"100 °C": {"prefactor_THz": 120.0, "log10_of_the_rate_per_second": {"r²SCAN": 0.8, "HSE06": -0.2, "DD-PBE0": -0.9, "HISS": -4.0, "HSE06, relaxed": -0.3}, "range_in_decades": 4.7}, "250 °C": {"prefactor_THz": 86.0, "log10_of_the_rate_per_second": {"r²SCAN": 4.4, "HSE06": 3.7, "DD-PBE0": 3.2, "HISS": 1.1, "HSE06, relaxed": 3.7}, "range_in_decades": 3.4}, "400 °C": {"prefactor_THz": 74.0, "log10_of_the_rate_per_second": {"r²SCAN": 6.5, "HSE06": 5.9, "DD-PBE0": 5.5, "HISS": 3.9, "HSE06, relaxed": 5.9}, "range_in_decades": 2.6}}}, {"hop": "F moves to another place", "its_move_Å": 2.94, "its_metals": {"kept": "Zn", "lost": "Zn2", "gained": "Zn2"}, "saddles_on_the_way": 1, "film's_change": {"furthest_move": "F by 2.94 Å", "move_over_0.5_Å": "1 F and 2 O", "bonds_made": "1 Zn–O"}, "saddle": {"its_unstable_mode_moves_most": "F", "its_anions": [{"atom": "F", "its_metals_(and_how_many_O_each_has)": "Zn at 1.99 Å (4 O), Zn at 2.33 Å (3 O), Zn at 2.35 Å (4 O)", "Bader_charge_e": -0.81}], "atoms_within_3.5_Å_of_the_moving_F_xyz": "F 0.00 0.00 0.00; Zn 0.89 0.29 1.75; Zn -0.08 -1.54 -1.74; Zn -2.31 -0.42 -0.06; O -1.29 -2.07 -0.32; O 0.64 2.26 1.13; O -2.04 1.44 -0.78; Ga -0.84 2.53 0.03; O 1.41 -1.55 1.89; Zn -0.16 -2.54 1.26; O 2.76 -0.80 -1.12; O 0.34 -0.37 -3.13; Zn 2.47 -2.12 0.22; O 2.71 0.99 1.97", "imaginary_wavenumber_cm⁻¹": 82}, "end": {"it_is": "a fluoride ion", "its_anions": [{"atom": "F", "its_metals_(and_how_many_O_each_has)": "Zn at 2.04 Å (3 O), Zn at 2.20 Å (4 O), Zn at 2.21 Å (4 O)", "Bader_charge_e": -0.81}]}, "end_over_the_start_eV": {"r²SCAN": 1.06, "HSE06": 1.13, "DD-PBE0": 1.13, "HISS": 1.18}, "barrier_eV": {"r²SCAN": 1.23, "HSE06": 1.29, "DD-PBE0": 1.3, "HISS": 1.36, "HSE06, relaxed": 1.29}, "barrier's_range_across_methods": {"eV": 0.13, "percent_of_their_mean": 10}, "zero-point_change_eV": -0.01, "rates": {"100 °C": {"prefactor_THz": 6.4, "log10_of_the_rate_per_second": {"r²SCAN": -3.8, "HSE06": -4.6, "DD-PBE0": -4.8, "HISS": -5.6, "HSE06, relaxed": -4.7}, "range_in_decades": 1.8}, "250 °C": {"prefactor_THz": 6.3, "log10_of_the_rate_per_second": {"r²SCAN": 0.9, "HSE06": 0.4, "DD-PBE0": 0.2, "HISS": -0.3, "HSE06, relaxed": 0.3}, "range_in_decades": 1.3}, "400 °C": {"prefactor_THz": 6.3, "log10_of_the_rate_per_second": {"r²SCAN": 3.6, "HSE06": 3.2, "DD-PBE0": 3.0, "HISS": 2.6, "HSE06, relaxed": 3.1}, "range_in_decades": 1.0}}, "notes": ["At the end, relaxing in HSE06 led to another structure, with a move of 1.0 Å, so that has no value."]}], "barriers_of_the_other_hops_that_were_found,_in_r²SCAN_at_the_lower_cutoff_eV": [1.93, 2.25, 2.45]}], "note_on_the_runs": "A run of rough relaxations has up to four, with the time of all and the steps of the longest.", "run_times": ["rough r²SCAN relaxations of a search, in our DFT code, 6 runs (155 atoms): 156 to 848 s each on 4 vCPUs (AMD EPYC, Intel Xeon).", "rough r²SCAN bands, with their saddles and descents, in our DFT code, 26 runs (155 atoms): 170 to 4,423 s each on 4 vCPUs (AMD EPYC, Intel Xeon).", "r²SCAN saddle search and single point, in our DFT code, 2 runs (155 atoms): 197 to 200 s each on 8 vCPUs (AMD EPYC).", "single points in HSE06, DD-PBE0, HISS, with the search for lower states, in our DFT code, 4 runs (155 atoms): 39 to 57 s each on one H100.", "HSE06 saddle search and single point, in our DFT code, 2 runs (155 atoms): 24 to 32 s each on one H100.", "r²SCAN relaxation and single point, in our DFT code, 2 runs (155 atoms): 165 to 226 s each on 8 vCPUs (AMD EPYC).", "HSE06 relaxation and single point, in our DFT code, 2 runs (155 atoms): 21 to 35 s each on one H100.", "the whole cell's rough r²SCAN force constants, by finite differences, in our DFT code, 3 runs (155 atoms): 172 to 181 s each on one H100."]}